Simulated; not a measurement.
{"formula": "Ti2Ta3Si4", "space_group": "P2_1/c", "property": "plasma frequency and Fermi velocity", "method": {"name": "r²SCAN", "program": "The DFT code and BoltzTraP2 26.3.1", "known_error": "In our tests on 28 metals, its plasma frequencies missed the measured ones by 13% in the median and were mostly too high, most of all in the magnets Fe and FeSn, at 1.7 and 2.6 times the measured."}, "notes": ["BoltzTraP2 interpolated the bands from 1526 irreducible k-points. The sums over the Fermi surface are at 300 K, without spin–orbit coupling. The plasma frequency is Drude's, unscreened. All electrons are taken to have one mean free path λ, which isn't calculated. Correlations that make electrons heavier are left out."], "values": {"plasma_frequency_eV": 3.11, "rms_fermi_velocity_1e5_m_per_s": 4.08, "resistivity_times_mean_free_path_1e-16_ohm_m2": 21.8, "lowest_plasma_frequency_eV": 2.94, "highest_plasma_frequency_eV": 3.22, "resistivity_times_mean_free_path_along_best_axis_1e-16_ohm_m2": 20.3, "resistivity_times_mean_free_path_along_worst_axis_1e-16_ohm_m2": 24.1}, "structure": {"cell": {"a": 6.729, "b": 6.756, "c": 6.54, "beta": 109.35}, "sites": [["Ti", "4e", 0.3159, 0.1702, 0.4431], ["Ta", "2a", 0, 0, 0], ["Ta", "4e", 0.2491, 0.6816, 0.2555], ["Si", "4e", 0.0218, 0.1283, 0.631], ["Si", "4e", 0.4252, 0.5278, 0.649]], "relaxed_in": "r²SCAN", "starting_structure": "a guess, made by putting other elements into a known structure and scaling its cell"}, "ground_state": {"method": "r²SCAN", "program": "dft", "energy_above_hull_meV_per_atom": 23, "magnetic_order": "none"}, "notes_on_the_results": {"notes": ["The plasma frequency is 3.22 eV along b, 3.14 at 11° from [10−1] and 2.94 at 9° from [101], with a root mean square of 3.11. On their own k-mesh, these sums have 0.35 states per eV and atom at the Fermi level.", "The resistivity times λ is 20.3 × 10⁻¹⁶ Ω m² along b, 21.3 at 10° from [10−1] and 24.1 at 9° from [101], with a harmonic mean of 21.8."]}, "run_times": {"this_property": ["r²SCAN single point with band energies, 8 runs (18 atoms, 150 k-points): from 21 s (bands at 87 k-points) to 1.8 min (bands at 763 k-points) on 16 vCPUs (Intel Xeon), summing to 7.3 min.", "BoltzTraP2, band interpolation and Boltzmann transport, 4 runs (18 atoms, 7 bands): from 4 s (87 irreducible k-points) to 13 s (1,526 irreducible k-points) on 4 vCPUs (AMD EPYC), summing to 26 s.", "Together these used 2.0 vCPU-hours."]}}